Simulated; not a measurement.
{"property": "local vibrational modes of a defect", "host": "wurtzite BeO", "formula": "BeO", "defect": "a vacancy of O paired with an interstitial H", "symbol": "v_O–H_i", "charge": "-1", "space_group_of_the_host": "P6_3mc", "series": ["Local modes of an interstitial H paired with another defect, in wurtzite BeO", "Local modes of v_O–H_i in wurtzite BeO, by charge", "Local modes of v_O–H_i(-1) across hosts"], "method": "Every value is calculated by DFT, and not measured, in the plane-wave PAW program VASP 6.6.1, and is in the meta-GGA r²SCAN unless it's under another method's name. The cell has 104 sites, on the lattice of r²SCAN in our DFT code, with one mean-value k-point, a cutoff of 500 eV and the PAW files Be, H_GW and O_GW_new. Its charge has a uniform background, and its forces no correction for that. Each run began with a rough one in PBEsol, from neutral atoms, whose mismatch in charge can set off a BRMIX warning there. The form and spin that it starts from were the lowest at this charge in HSE06, in a search of many sites, shapes and spins in our DFT code, on an earlier build, in which this charge is stable for some Fermi levels. That leaves out states whose carrier spreads into the host's bands. Such a search misses a lower form in about 4% of cases. r²SCAN relaxed that start, and moved the light atom (H#1) by ±0.02 Å along three axes. The other force constants began as the perfect supercell's in r²SCAN, with guessed springs for new bonds. Those that a local mode needs were then calculated, by further moves along it, until at least 95% of it lay along calculated moves. That analysis is by our own code. To compare methods, the screened hybrid HSE06 and the GGAs PBEsol and RPBE were each set to relax the defect in that cell, and to move it there along the highest of those modes, up to three (only the highest of a degenerate set), allowing for a small change in their shape. All keep that one lattice. Each method's own would change its values. There is no dispersion term, spin–orbit coupling, temperature or zero-point expansion of the lattice.", "lab_check": "For modes of H, r²SCAN passed a check against 43 measured lines, mostly stretches, in Si, Ge, III–V and II–VI compounds and oxides. Taking the anharmonic fundamental where one is given, it was 3.3% off on average and 12% at worst, and its changes between defects in one host were 15% off, with the right sign in all 61 that were over 3%. Ten of those stretches have only a harmonic value, which was 5% too high on average. With the same anharmonic shifts, HSE06 was about 4% off (mostly too high), PBEsol 6% (mostly too low) and RPBE 3%. Over both H and heavier atoms, 45 isotope shifts were 4.6% off. Most of the measured lines were read in abstracts, reviews and tables, and no mode in a gap of the host's bands was among them.", "known_error": "In 95 defects in oxides, nitrides and other crystals with wide gaps, a cell of about twice this size changed local modes by 0.5% on average and 2.6% at most, but for one that relaxed otherwise. A 2×2×2 k-mesh changed those of about 120 defects by 0.2% on average and 3% at most. Harder PAW files at 950 eV changed 115 defects' modes by 0.5% on average and 7% at most. Moving every atom changed three defects' by at most 0.2%. A mode near a band's edge can count as local in one cell and not in another, and one can be missed if it's weakly localised, above all in a gap, or if it lies mostly on a displaced neighbour. Under 1,000 cm⁻¹ HSE06's values, which come from its forces, are now and then rough. ", "definitions": "A local mode here lies outside the perfect crystal's phonon bands (over 1% above their top, or in a gap and 2.5% clear of them), and has at least 30% of its kinetic energy on the light atoms and their neighbours. The defect's other atoms may have modes of their own, which are given apart, and only where they were calculated and lie over 2% above the bands. The point group is that of the atoms within about 3 Å of the defect, to 0.05 Å. Modes that it makes degenerate are given as one, at their mean, since the cell's shape and its k-points can split them, and can lower the point group too. Wavenumbers are harmonic unless they're called anharmonic, and are for each element's commonest isotope. Whether a mode shows in infrared absorption or Raman scattering isn't calculated. A light atom's force constants and own wavenumbers are with every other atom held, along its three principal axes, and aren't lines of a spectrum. Its quartiles are those of the wavenumbers among which its kinetic energy along that axis is shared once all atoms move. Inside the host's bands these are rough, since they rest mostly on the perfect crystal's force constants, and are no sharp lines. A small v is a vacancy.", "structure_in_r²SCAN": {"shape": "One H lies between the sites, with 3 Be at 1.36 to 1.58 Å. A 4-fold site of O is empty, 1.69 Å from the H.", "point_group": "Cs", "atoms_Å": {"H#1": "0.000 0.000 0.000", "Be#2": "-1.167 0.584 -0.396", "Be#3": "1.170 0.579 -0.395", "Be#4": "-0.001 -1.532 -0.390"}, "largest_force_left_eV/Å": 0.006}, "electrons_in_r²SCAN": {"net_spin_μB": 0, "least_gap_within_one_spin_at_the_k_point_eV": 4.5, "energies_of_other_net_spins_above_it_unrelaxed_eV": {"2 μB": 3.53}}, "top_of_the_host's_phonon_bands_in_r²SCAN": "1090 cm⁻¹, from the force constants of a perfect cell of 224 sites. Those lack the long-range field of the longest longitudinal optical waves, which may lie higher, or in a gap. Without that field a gap among the optical bands can also close, and a mode in it then isn't listed.", "local_modes": [{"r²SCAN_wavenumber_cm⁻¹": 2381, "degeneracy": 1, "lies": "119% above the host's phonon bands", "shares_of_its_kinetic_energy": {"H#1": 0.97}, "moves_for_a_longest_of_1": {"H#1": "-1.00 0.00 0.00"}, "changes_of_bonds_with_those_moves": {"H#1–Be#2": -0.89, "H#1–Be#3": 0.89}, "direction_of_H#1's_move": "90° from the c axis", "isotopes_in_r²SCAN": [{"change": "D in place of H at H#1", "wavenumber_cm⁻¹": 1711, "shift_cm⁻¹": -670.5, "ratio_of_H's_to_D's": 1.392}], "by_method_cm⁻¹": {"r²SCAN": 2381, "HSE06": 2379, "PBEsol": 2306, "RPBE": 2348}, "methods'_range_as_%_of_their_mean": 3.2}, {"r²SCAN_wavenumber_cm⁻¹": 1696, "degeneracy": 1, "lies": "56% above the host's phonon bands", "shares_of_its_kinetic_energy": {"H#1": 0.92, "Be#2": 0.02, "Be#3": 0.02}, "moves_for_a_longest_of_1": {"H#1": "0.00 1.00 -0.04"}, "changes_of_bonds_with_those_moves": {"H#1–Be#2": -0.49, "H#1–Be#3": -0.49, "H#1–Be#4": 0.95}, "direction_of_H#1's_move": "87° from the c axis", "isotopes_in_r²SCAN": [{"change": "D in place of H at H#1", "wavenumber_cm⁻¹": 1258, "shift_cm⁻¹": -437.5, "ratio_of_H's_to_D's": 1.348}], "by_method_cm⁻¹": {"r²SCAN": 1696, "HSE06": 1695, "PBEsol": 1667, "RPBE": 1689}, "methods'_range_as_%_of_their_mean": 1.7}, {"r²SCAN_wavenumber_cm⁻¹": 1497, "degeneracy": 1, "lies": "37% above the host's phonon bands", "shares_of_its_kinetic_energy": {"H#1": 0.92}, "moves_for_a_longest_of_1": {"H#1": "0.00 0.08 1.00"}, "changes_of_bonds_with_those_moves": {"H#1–Be#2": 0.3, "H#1–Be#3": 0.3, "H#1–Be#4": 0.34}, "direction_of_H#1's_move": "4° from the c axis", "isotopes_in_r²SCAN": [{"change": "D in place of H at H#1", "wavenumber_cm⁻¹": 1113, "shift_cm⁻¹": -383.6, "ratio_of_H's_to_D's": 1.345}], "by_method_cm⁻¹": {"r²SCAN": 1497, "HSE06": 1493, "PBEsol": 1458, "RPBE": 1473}, "methods'_range_as_%_of_their_mean": 2.6}], "light_atoms_in_r²SCAN": [{"atom": "H#1", "neighbours_Å": {"Be#2": 1.364, "Be#3": 1.364, "Be#4": 1.58}, "principal_axes": [{"axis": "-1.00 0.00 0.00", "force_constant_eV/Å²": 20.4, "own_wavenumber_cm⁻¹": 2347, "quartiles_cm⁻¹": [2380, 2380, 2380]}, {"axis": "0.00 1.00 0.04", "force_constant_eV/Å²": 9.95, "own_wavenumber_cm⁻¹": 1638, "quartiles_cm⁻¹": [1700, 1700, 1700]}, {"axis": "0.00 -0.04 1.00", "force_constant_eV/Å²": 7.71, "own_wavenumber_cm⁻¹": 1442, "quartiles_cm⁻¹": [1500, 1500, 1500]}], "harmonic_zero_point_energy_saved_by_D_meV": 97}], "bonds_by_method_Å": {"mean from H#1 to Be#2 and Be#3": {"r²SCAN": 1.364, "HSE06": 1.369, "PBEsol": 1.38, "RPBE": 1.369}}, "host_crystal": {"primitive_cell_Å": ["2.6907 0.0000 0.0000", "-1.3454 2.3303 0.0000", "0.0000 0.0000 4.3706"], "supercell_matrices": {"104 sites": [[-1, -4, 0], [-3, 1, 0], [-1, -2, -2]]}}, "run_times": ["r²SCAN relaxation, force constants and local modes, in VASP, in the small cell (104 atoms): 744 s on 16 vCPUs (AMD EPYC).", "HSE06 relaxation and displacements, in VASP, in the small cell (104 atoms): 1,765 s on 16 vCPUs (AMD EPYC).", "PBEsol relaxation and displacements, in VASP, in the small cell (104 atoms): 372 s on 16 vCPUs (AMD EPYC).", "RPBE relaxation and displacements, in VASP, in the small cell (104 atoms): 256 s on 16 vCPUs (AMD EPYC).", "r²SCAN single point at another spin, in VASP, in the small cell (104 atoms): 127 s on 16 vCPUs (AMD EPYC)."]}